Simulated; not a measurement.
{"property": "segregation of a dopant, solute or vacancy to a planar fault", "host": "GaAs", "host_structure": "zinc-blende", "fault": "extrinsic stacking fault on (1 1 1)", "guest": "Sb on a site of Ga, neutral", "series": ["Guests on sites of Ga at the extrinsic stacking fault on (1 1 1) in zinc-blende GaAs"], "definition": "A segregation energy is that of the cell with the guest at a site, less that with it at the reference, 11.1 Å from the fault's middle. A negative one means that the fault binds the guest. The record is for this charge alone, which needn't be the stable one.", "method": "r²SCAN in VASP 6.6.1, with plane waves and PAW, in a fixed periodic cell of 168 sites, in which the faults lie 23 Å apart and the guest 13.9 Å from its images. The learned potential PET-MAD, which knows no charge, relaxed 24 starts, with the guest or its neighbours pushed off each site. r²SCAN relaxed every atom, from each ideal site, and from six pushes of the guest or a neighbour, shaken and without symmetry. It took the PAW files As, Ga and Sb_GW, and our own optimiser moved the atoms. Any Bader charges are critic2's, on VASP's grid, and any moments are within the PAW spheres. The plane waves had a cutoff of 350 eV, with Gaussian smearing of 0.01 eV, and energies are taken to zero width. The k-mesh was 2×2×1, shifted off Γ. Each final structure was run with and without spin, unless it had closed shells and a gap of over 0.4 eV, and the lower state kept. HSE06 and PBEsol repeated the main sites as single points on r²SCAN's structures, at 350 and 350 eV. The structures were scaled by 1.002 for PBEsol, which brings the pure host to that functional's own volume. HSE06 began from r²SCAN's spin, at the one k-point (¼, ¼, ¼) and with a coarser grid for the orbitals, and its energies add r²SCAN's change from those to its own mesh and grid. There is no spin–orbit coupling, and no vibration or temperature. Neighbours are listed out to 3.00 Å, or to 1.22 times the nearest one's distance if that is more. The clean fault's and the perfect crystal's values are from smaller cells, with their own meshes and cutoffs.", "known_errors": "No segregation energy has been checked against a measurement. Wider or longer cells moved ten guests' energies by 0.003 eV (3%) on average, and at most by 0.019. A search with about three times the starts, and harder shakes, changed one of 32 cases drawn at random by over 0.01 eV: an interstitial H, by 0.08. None of those guests had a lone pair. Any checks and tests that are quoted were made in another program, our DFT code, on like cells. On 33 cases in semiconductors, the two programs' segregation energies differed on average by 0.005 eV (2%) in r²SCAN and 0.004 (2%) in HSE06, and at most by 0.04 of 1.5 eV.", "segregation_energy_on_the_site_nearest_the_fault's_middle_eV": {"r2SCAN": -0.176, "HSE06": -0.172, "PBEsol": -0.165}, "lowest_site_near_the_fault": {"height_ang": 5.34, "segregation_energy_eV": {"r2SCAN": -0.182, "HSE06": -0.174, "PBEsol": -0.17}}, "sites": [{"height_ang": -1.23, "segregation_energy_eV": {"r2SCAN": -0.176, "HSE06": -0.172, "PBEsol": -0.165}, "r2SCAN": {"without_the_guest": {"stacking": "cubic", "neighbours_ang": "4 As at 2.456"}, "neighbours_ang": "1 As at 2.722, 2 As at 2.750, 1 As at 2.762", "move_off_the_site_ang": 0.09, "bader_charge_e": 0.6, "gap_on_a_mesh_that_misses_the_band_edges_eV": 0.74}}, {"height_ang": 2.05, "segregation_energy_eV": {"r2SCAN": -0.09, "HSE06": -0.083, "PBEsol": -0.089}, "r2SCAN": {"without_the_guest": {"stacking": "hexagonal", "neighbours_ang": "3 As at 2.458, 1 As at 2.470"}, "neighbours_ang": "3 As at 2.733, 1 As at 2.790", "move_off_the_site_ang": 0.05, "bader_charge_e": 0.6, "gap_on_a_mesh_that_misses_the_band_edges_eV": 0.66}}, {"height_ang": -4.52, "segregation_energy_eV": {"r2SCAN": -0.087}, "r2SCAN": {"without_the_guest": {"stacking": "hexagonal", "neighbours_ang": "3 As at 2.458, 1 As at 2.469"}, "neighbours_ang": "1 As at 2.731, 2 As at 2.736, 1 As at 2.786", "move_off_the_site_ang": 0.04, "bader_charge_e": 0.6, "gap_on_a_mesh_that_misses_the_band_edges_eV": 0.66}}, {"height_ang": 5.34, "segregation_energy_eV": {"r2SCAN": -0.182, "HSE06": -0.174, "PBEsol": -0.17}, "r2SCAN": {"without_the_guest": {"stacking": "cubic", "neighbours_ang": "4 As at 2.457"}, "neighbours_ang": "1 As at 2.732, 2 As at 2.752, 1 As at 2.757", "move_off_the_site_ang": 0.07, "bader_charge_e": 0.6, "gap_on_a_mesh_that_misses_the_band_edges_eV": 0.74}}, {"height_ang": 8.61, "segregation_energy_eV": {"r2SCAN": -0.012}, "r2SCAN": {"without_the_guest": {"stacking": "cubic", "neighbours_ang": "4 As at 2.456"}, "neighbours_ang": "2 As at 2.736, 1 As at 2.741, 1 As at 2.761", "move_off_the_site_ang": 0.03, "bader_charge_e": 0.6, "gap_on_a_mesh_that_misses_the_band_edges_eV": 0.64}}, {"height_ang": -11.07, "role": "the reference", "stands_at_eV": 0.0, "r2SCAN": {"without_the_guest": {"stacking": "cubic", "neighbours_ang": "4 As at 2.456"}, "neighbours_ang": "2 As at 2.737, 1 As at 2.740, 1 As at 2.763", "move_off_the_site_ang": 0.04, "bader_charge_e": 0.6, "gap_on_a_mesh_that_misses_the_band_edges_eV": 0.63}}], "change_in_the_fault's_energy_for_each_percent_of_those_sites_mJ_per_m2": {"about": "It's an estimate for dilute guests spread at random, with no segregation. One part sums the energies on the 4 atomic planes of Ga nearest the fault, and is uncertain by about 0.6, from the reference alone. The other is from the fault's own stress, as each per cent changes the lattice by +0.154%, taken as alike along all axes.", "r2SCAN": -5.2, "its_parts": {"from_the_sites": -6.1}}, "relaxation_volume_at_the_reference_from_the_cell's_pressure_r2SCAN_ang3": 21.1, "clean_fault_r2SCAN": {"energy_mJ_per_m2": 49.5, "expansion_along_the_normal_ang": 0.04, "volume_for_each_site_ang3": 22.85}, "perfect_crystal_r2SCAN": {"space_group": "F-43m (216)", "unstrained_cell_to_which_the_indices_refer": {"a_ang": 5.672, "b_ang": 5.672, "c_ang": 5.672, "alpha": 90.0, "beta": 90.0, "gamma": 90.0}, "bulk_modulus_at_fixed_shape_and_sites_GPa": 74, "unstrained_gap_on_its_own_denser_mesh_eV": 0.98}, "structures_r2SCAN": {"about": "The atoms are those nearest the guest, in Å from it, with z along the fault's normal.", "cell_ang": [[12.032, -6.947, 0.0], [0.0, 13.893, 0.0], [0.0, 0.0, 22.962]], "at_a_height_of_-1.23_ang": ["Sb 0.000 0.000 0.000", "As -0.019 0.003 2.722", "As -2.274 -1.299 -0.835", "As -0.020 2.621 -0.838", "As 2.273 -1.320 -0.848", "As -0.011 0.002 -3.980", "Ga 2.045 -1.187 -3.268", "Ga -0.015 2.374 -3.265", "Ga -2.064 -1.181 -3.263", "Ga 4.075 0.007 0.089", "Ga 2.030 3.537 0.090", "Ga 2.025 -3.543 0.089", "Ga -2.051 -3.534 0.090", "Ga -2.066 3.539 0.091", "Ga -4.098 0.010 0.092", "Ga 2.020 1.178 3.399", "Ga -0.015 -2.350 3.400", "Ga -2.054 1.180 3.402"], "at_the_reference": ["Sb 0.000 0.000 0.000", "As -2.219 1.279 -0.957", "As -0.011 -2.564 -0.964", "As 2.216 1.290 -0.966", "As -0.012 0.004 2.763", "Ga 4.062 0.003 -0.035", "Ga 2.037 -1.178 3.311", "Ga 2.027 -3.522 -0.034", "Ga 2.026 3.532 -0.033", "Ga -0.009 2.368 3.313", "Ga -2.057 -1.179 3.314", "Ga -2.047 -3.523 -0.033", "Ga -2.040 3.528 -0.032", "Ga -4.077 0.000 -0.032", "Ga 2.029 1.180 -3.388", "Ga -0.009 -2.350 -3.387", "Ga -2.043 1.178 -3.383"]}, "run_times": ["r²SCAN relaxation of the perfect crystal, in VASP (2 atoms): 119 s on 16 vCPUs (AMD EPYC).", "r²SCAN relaxation of a fault, with single points of it and of the perfect crystal, in VASP (14 atoms): 444 s on 32 vCPUs (AMD EPYC).", "a search of a guest's sites and forms on the learned potential PET-MAD (168 atoms): 86 s on 16 vCPUs (Intel Xeon).", "r²SCAN runs of the wide cell without a guest, in VASP, 2 runs (168 atoms): 382 to 2,397 s each on 32 vCPUs (AMD EPYC).", "r²SCAN relaxation and single point of a guest at one site, in VASP, 42 runs (168 atoms): 1,385 to 5,985 s each on 32 vCPUs (AMD EPYC, Intel Xeon).", "HSE06 single points on r²SCAN's structures, in VASP, 4 runs (168 atoms): 1,743 to 2,321 s each on 32 vCPUs (AMD EPYC).", "PBEsol search for the perfect crystal's volume, in VASP (2 atoms): 22 s on 16 vCPUs (Intel Xeon).", "PBEsol single points on r²SCAN's structures, in VASP, 4 runs (168 atoms): 181 to 222 s each on 32 vCPUs (AMD EPYC, Intel Xeon)."]}